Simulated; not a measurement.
{"formula": "Mg18In11", "space_group": "Cm", "property": "orbital make-up of the electronic states", "method": {"name": "r²SCAN, with Löwdin's projections of the states", "program": "our DFT code", "known_error": "In our tests on 61 crystals, our DFT code and VASP agreed within 0.05 eV on a centre and 1 point on a share nine times in ten, but another choice of orbitals often changes a share by 10 to 60% of itself, and typically moves a centre by 0.1 eV, or by 0.3 for an early metal's d and 0.7 for a metal's p."}, "notes": ["Our DFT code projects the states on free atoms' orbitals, made orthogonal by Löwdin's method, and our own script averages over energy, so counts and shares are approximate.", "A shell's centre is the mean energy of the middle 80% of its filled states, over all its element's atoms, and its marks are the means around their 10% and 90% points. Its count includes its share of the bonds, so a formally empty shell has one too.", "Energies are from the Fermi level, and states are counted down to −17 eV. A shell may have gaps between its marks, so its centre is a mean and needn't be a level. Weight in a distant band can pull a mark far out, and the centre too.", "Densities of states are of both spins, and are converged to about 5%, except beside narrow peaks and in dips. Those at the Fermi level are averaged over about 0.1 eV, so beside a steep edge they take in its tail.", "These states are calculated without spin–orbit coupling, which would split In 5p."], "caution": "Some of these results are doubtful; see the notes after them.", "values": {"filled_shells": {"In 5s": {"electrons_per_atom": 1.4, "centre_eV": -5.76, "lower_mark_eV": -8.5, "upper_mark_eV": -1.5}, "In 5p": {"electrons_per_atom": 3.1, "centre_eV": -3.0, "lower_mark_eV": -6.4, "upper_mark_eV": -0.7}}, "states_at_the_fermi_level_per_eV_per_atom": 0.35, "mean_states_per_eV_per_atom_in_ranges_from_the_fermi_level": {"−1.5 to 0 eV": 0.36, "−0.3 to 0 eV": 0.36, "0 to 0.3 eV": 0.31, "0 to 1.5 eV": 0.4}, "shares_at_the_fermi_level_percent": {"In 5p": 38, "In 5s": 11, "the rest": 51}, "states_at_the_fermi_level_per_eV_per_atom_of_its_element": {"In 5s": 0.1, "In 5p": 0.34}}, "structure": {"cell": {"a": 11.005, "b": 15.543, "c": 9.515, "beta": 124.63}, "sites": [["Mg", "2a", 0, 0, 0], ["Mg", "2a", -0.0016, 0, 0.3435], ["Mg", "2a", 0.3119, 0, 0.0507], ["Mg", "2a", 0.338, 0, 0.6869], ["Mg", "2a", 0.5908, 0, 0.6165], ["Mg", "2a", 0.6206, 0, 0.1448], ["Mg", "4b", 0.0054, 0.2982, 0.6465], ["Mg", "4b", 0.0384, 0.3574, 0.3314], ["Mg", "4b", 0.1944, 0.2013, 0.0254], ["Mg", "4b", 0.3258, 0.3317, 0.3352], ["Mg", "4b", 0.3341, 0.346, 0.7376], ["Mg", "4b", 0.4349, 0.1574, 0.9357], ["In", "2a", 0.7946, 0, 0.5088], ["In", "4b", 0.0896, 0.0971, 0.7226], ["In", "4b", 0.184, 0.1913, 0.5328], ["In", "4b", 0.2043, 0.4028, 0.9489], ["In", "4b", 0.2842, 0.094, 0.3389], ["In", "4b", 0.4887, 0.3117, 0.1409]], "relaxed_in": "r²SCAN", "starting_structure": "a guess, made by putting other elements into another crystal's structure, and relaxing or resizing it with learned potentials"}, "ground_state": {"method": "r²SCAN", "program": "our DFT code", "energy_above_hull_meV_per_atom": 48, "magnetic_order": "none"}, "notes_on_the_results": {"notes": ["Within 1.5 eV of the Fermi level the density of states, per eV and atom and averaged over about 0.1 eV, is highest (0.45) at +1.00 eV. Within 1.5 eV of the Fermi level it is lowest (0.27) at +0.20 eV.", "The rest of the states lies in shells that aren't named, such as most elements' outer s, or in no orbital, as between the atoms. At the Fermi level it is so large that the named shells are a poor description. Most metals' empty p shells aren't projected on, so their neighbours' counts and shares take in part of that weight."]}, "run_times": {"this_property": ["Our DFT code, r²SCAN single point with density of states (29 atoms, 5×5×5 k-mesh, 9×9×9 k-mesh for the density of states): 14 min on 16 vCPUs (Intel Xeon)."]}}